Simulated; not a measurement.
{"reaction": "Ir(acac)(CO)2 + SiH2Cl2 → IrCl(CO)2 + SiH2ClOC(CH3)(CHC(CH3)(O))", "what": "Exchange of ligands in the gas: acac on Ir changes places with Cl on the Si of SiH2Cl2.", "abbreviations": {"acac": "acetylacetonate, C5H7O2"}, "about": "One reaction of two uncharged molecules in the gas. The first is a precursor for atomic layer or chemical vapour deposition, a fragment of one or the product of its earlier exchanges, and the other a co-reactant, etchant, by-product or radical that it may meet. Such reactions run where doses overlap, and are only analogues of those on a surface. The reaction was listed by rule, so the same pair may react faster in another way, and its molecules may never have been made. Each is taken as a monomer, though some, such as BH3 and many of Al's, dimerise. Formulas show which atoms are joined, and no multiple bonds.", "method": {"program": "PySCF 2.15.1, in Gaussian basis sets with density fitting. Elements beyond Kr have scalar-relativistic core potentials, and lighter ones no relativity.", "search": "The learned potential OrbMol-v2 searched each molecule's shapes, conformers and spins. It sought the path from random guesses with the bonds half made, and by drawing the free molecules together, and followed each saddle down on both sides. Isomers of one complex are taken to interconvert freely.", "structures": "The lowest few forms of each molecule and the lowest path's saddles were relaxed in ωB97X-D3(BJ), in def2-TZVP with def2-SVP on C and H. So were that path's intermediates, and the reactants' complex and the deepest one where the potential binds them by over 34 kJ/mol, in one whole spin. That functional also gave the harmonic vibrations (by finite differences), the dipoles, the Mayer bond orders and the Hirshfeld charges, whose free atoms are spherical, spin-restricted Hartree–Fock ones.", "energies": "Single points on those structures in def2-TZVPD, with no counterpoise correction. ωB97M-V is the main method, and each molecule has the spin that is lowest in it. Open shells are unrestricted, and so is a singlet saddle, pair's complex or molecule with a partly filled d shell, where ωB97X-D3(BJ) finds that lower. Those states were tested for stability only in that functional, from which the others start. The d⁰ molecules of Cr, Ru and Os were tested too, unless a doubt says otherwise, but are taken as open shells only where all four functionals prefer that by 8 kJ/mol or more, since exact exchange favours it. Other singlet molecules are restricted and untested. r²SCAN has no exact exchange, and usually puts barriers too low. Spin–orbit coupling is left out, but for the levels of free O, OH and halogen atoms, which are from separate first-order PBE0 runs in our DFT code.", "thermal_terms": "Ideal gases at 1 bar, of rigid rotors with unscaled harmonic vibrations, each in one conformer. The entropy of modes under about 100 cm⁻¹ is damped by Grimme's formula. All the methods share these terms.", "rates": "Transition-state theory from the free reactants over each saddle, with Eckart's tunnelling. That is in series with their meeting, as hard spheres 5 Å across, and with the products' parting, by detailed balance with such a meeting (or for a single product, with its falling apart at kT/h). They're forward rates, in the limit of high pressure, with any complex in a steady state. An error of 10 kJ/mol changes one eightfold at 300 °C. The shared entropies' error can be tenfold too, and isn't in the spread."}, "known_errors": ["Against measurements on small molecules, ωB97M-V missed three of our five marks. Its reaction enthalpies are off by 7 kJ/mol on average (8%) in 27 cases with no transition metal, which passed, and by 20 (24%) in 14 with one, which missed. Its 16 rates of abstraction are off threefold on average, which passed. Its 12 other rates are off twentyfold, and their changes between like cases by 106%, which missed. The worst are its only two of transition metals: Ti(NMe2)4 with NH3 is ten million times too slow, for no known reason, and Fe(CO)4 with H2, which changes spin, 20,000 times too fast. Its 20 activation energies are off by 7 kJ/mol (42%), which missed. In that order CCSD(T), which lacks that Ti case, is off by 6%, 16%, elevenfold, eightfold and 21%. Four more cases have no calculated rate. Nearly all the rates are of silanes and germanes, and none is of Mo, W, Ru, Rh or Ir, nor of an exchange between centres, a silylation, an addition to an oxo or a transfer of O.", "In 47 random cases with a rate, most of them small, a separate search from other random starts gave one over ten times higher in 1 (2%), by 300,000 times, and over ten times lower in 2.", "DFT refines only the potential's lowest saddle for a stage, unless that fails. "], "molecules": {"Ir(acac)(CO)2": {"spin": "singlet", "reacting_bonds": ["Ir–O 2.04 Å, order 0.47; summed over that group's 2 donor atoms, 0.94"], "charges_e": ["Ir +0.09"], "dipole_D": 4.24, "symmetry_number": 2}, "SiH2Cl2": {"spin": "singlet", "reacting_bonds": ["Si–Cl 2.04 Å, order 1.18"], "charges_e": ["Si +0.35"], "dipole_D": 1.23, "symmetry_number": 2}, "IrCl(CO)2": {"spin": "singlet", "reacting_bonds": ["Ir–Cl 2.23 Å, order 0.98"], "charges_e": ["Ir +0.11"], "dipole_D": 1.59, "symmetry_number": 2}, "SiH2ClOC(CH3)(CHC(CH3)(O))": {"spin": "singlet", "reacting_bonds": ["Si–O 1.72 Å, order 0.87; summed over that group's 2 donor atoms, 1.38"], "charges_e": ["Si +0.35"], "dipole_D": 7.0, "symmetry_number": 1}}, "reaction_enthalpy_at_298_K_kJ_mol": {"ωB97M-V": 100.3, "PW6B95-D3(BJ)": 94.6, "PBE0-D3(BJ)": 98.2, "r²SCAN-D4": 100.7, "range": "6.1 kJ/mol, 6% of their mean size", "signs": "agree"}, "of_which_zero_point_kJ_mol": -0.7, "reaction_entropy_at_298_K_J_mol_K": 31.8, "ωB97M-V_reaction_free_energy_at_1_bar_kJ_mol": {"100 °C": 88.5, "200 °C": 85.5, "300 °C": 82.4, "400 °C": 79.3}, "paths": [{"whole_spin": "singlet", "tries": 216, "path": "The lowest found. A lower one may exist.", "stages": [{"saddle_between": "the reactants' complex and an intermediate with both the old and the new bonds, by descents on the potential, whose saddle is like this one", "imaginary_mode_cm-1": "40i", "enthalpy_over_the_free_reactants_at_298_K_kJ_mol": {"ωB97M-V": 77.6, "PW6B95-D3(BJ)": 80.5, "PBE0-D3(BJ)": 81.0, "r²SCAN-D4": 84.7, "range": "7.1 kJ/mol, 9% of their mean size", "signs": "agree"}, "of_which_zero_point_kJ_mol": 1.4, "entropy_at_298_K_J_mol_K": -172.0, "parting": ["Ir–O 2.08 Å, order 0.37; summed over that group's 2 donor atoms, 0.41", "Si–Cl 2.16 Å, order 0.86"], "forming": ["Ir–Cl 2.50 Å, order 0.38", "Si–O 1.95 Å, order 0.48"], "charge_on_the_first_reactants_atoms_e": 0.11, "structure_Å": "Ir 0.00 0.00 0.00; C -0.43 -4.17 1.23; H -1.39 -4.38 0.75; H 0.36 -4.49 0.53; H -0.35 -4.75 2.16; C -0.31 -2.69 1.46; O -0.49 -1.98 0.43; C -0.04 -2.22 2.78; H 0.23 -2.97 3.53; C -0.21 -0.91 3.21; C -0.02 -0.54 4.65; H 0.69 0.30 4.72; H -0.97 -0.20 5.08; H 0.36 -1.38 5.25; O -0.57 0.04 2.41; C 1.49 -0.57 -0.89; O 2.41 -0.94 -1.47; C 0.39 1.73 -0.50; O 0.62 2.81 -0.79; Cl -2.34 0.71 0.51; Si -2.03 1.31 2.56; H -1.02 2.36 2.72; H -2.57 0.43 3.62; Cl -3.72 2.60 2.54"}, {"saddle_between": "an intermediate with both the old and the new bonds and the products' complex, by descents on the potential, whose saddle is like this one", "imaginary_mode_cm-1": "137i", "enthalpy_over_the_free_reactants_at_298_K_kJ_mol": {"ωB97M-V": 81.8, "PW6B95-D3(BJ)": 82.9, "PBE0-D3(BJ)": 84.4, "r²SCAN-D4": 88.1, "range": "6.3 kJ/mol, 7% of their mean size", "signs": "agree"}, "of_which_zero_point_kJ_mol": 1.4, "entropy_at_298_K_J_mol_K": -167.8, "parting": ["Ir–O 2.10 Å, order 0.34", "Si–Cl 2.32 Å, order 0.67"], "forming": ["Ir–Cl 2.40 Å, order 0.49", "Si–O 1.79 Å, order 0.69"], "charge_on_the_first_reactants_atoms_e": 0.14, "structure_Å": "Ir 0.00 0.00 0.00; C -1.20 -3.96 1.45; H -0.41 -4.44 0.86; H -1.34 -4.49 2.41; H -2.15 -4.04 0.88; C -0.89 -2.50 1.64; O -0.22 -1.96 0.73; C -1.40 -1.85 2.81; H -2.15 -2.39 3.39; C -0.94 -0.65 3.31; C -1.50 -0.04 4.56; H -0.71 0.02 5.33; H -1.82 0.98 4.34; H -2.34 -0.62 4.96; O 0.02 0.00 2.70; C -1.57 -0.19 -0.94; O -2.54 -0.34 -1.53; C 0.27 1.65 -0.77; O 0.44 2.67 -1.24; Cl 3.69 0.58 3.60; Si 1.59 0.65 3.27; H 1.32 2.09 3.15; H 1.33 0.07 4.62; Cl 2.14 0.14 1.08"}], "lowest_complexes_found": [{"what": "the products' complex", "enthalpy_over_the_free_reactants_at_298_K_kJ_mol": {"ωB97M-V": -35.8, "PW6B95-D3(BJ)": -35.7, "PBE0-D3(BJ)": -31.1, "r²SCAN-D4": -25.4, "range": "10.4 kJ/mol, 32% of their mean size", "signs": "agree"}, "entropy_at_298_K_J_mol_K": -165.0, "parting": ["Ir–O 3.46 Å, order 0.00", "Si–Cl 3.41 Å, order 0.06"], "forming": ["Ir–Cl 2.35 Å, order 0.64", "Si–O 1.71 Å, order 0.89; summed over that group's 2 donor atoms, 1.60"], "other_bonds_between_the_two": ["Ir–Cl 2.42 Å, order 0.45"], "charge_on_the_first_reactants_atoms_e": 0.16}, {"what": "an intermediate with both the old and the new bonds", "enthalpy_over_the_free_reactants_at_298_K_kJ_mol": {"ωB97M-V": 78.9, "PW6B95-D3(BJ)": 81.0, "PBE0-D3(BJ)": 82.1, "r²SCAN-D4": 86.4, "range": "7.5 kJ/mol, 9% of their mean size", "signs": "agree"}, "entropy_at_298_K_J_mol_K": -158.0, "parting": ["Ir–O 2.09 Å, order 0.36", "Si–Cl 2.18 Å, order 0.83"], "forming": ["Ir–Cl 2.45 Å, order 0.42", "Si–O 1.89 Å, order 0.55"], "charge_on_the_first_reactants_atoms_e": 0.11}]}], "rates": {"°C": [100, 200, 300, 400], "log10_rate_constant_cm3_per_molecule_and_s": {"ωB97M-V": [-26.9, -24.4, -22.8, -21.6], "PW6B95-D3(BJ)": [-27.1, -24.6, -23.0, -21.8], "PBE0-D3(BJ)": [-27.3, -24.7, -23.0, -21.8], "r²SCAN-D4": [-27.8, -25.1, -23.4, -22.1], "range": [0.9, 0.7, 0.6, 0.5]}, "ωB97M-V_log10_chance_per_collision": [-17.3, -14.9, -13.3, -12.1], "ωB97M-V_limited_at_300_°C_by": "a saddle", "ωB97M-V_tunnelling_factor_at_the_highest_saddle": [1.0, 1.0, 1.0, 1.0]}, "run_times": ["search over shapes, conformers and spins, with the learned potential OrbMol-v2, 4 runs (5 to 19 atoms): 13 to 107 s each on 4 vCPUs (AMD EPYC, Intel Xeon).", "ωB97X-D3(BJ) relaxations and vibrations, and single points in four functionals, in PySCF, 2 runs (6 to 19 atoms): 1,615 to 1,696 s each on 16 vCPUs (AMD EPYC).", "ωB97X-D3(BJ) relaxations and vibrations, and single points in four functionals, in PySCF (5 atoms): 66 s on 4 vCPUs (AMD EPYC).", "ωB97X-D3(BJ) relaxations and vibrations, and single points in four functionals, in PySCF (18 atoms): 779 s on 8 vCPUs (AMD EPYC).", "search for a reaction's path, with the learned potential OrbMol-v2, 2 runs (24 atoms): 698 to 2,062 s each on 16 vCPUs (AMD EPYC, Intel Xeon).", "ωB97X-D3(BJ) saddle search and vibrations, and single points in four functionals, in PySCF, 2 runs (24 atoms): 3,982 to 9,623 s each on 16 vCPUs (AMD EPYC).", "ωB97X-D3(BJ) relaxation of a complex, its vibrations, and single points in four functionals, in PySCF, 2 runs (24 atoms): 4,717 to 7,278 s each on 16 vCPUs (AMD EPYC, Intel Xeon)."]}